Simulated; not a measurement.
{"series": "Adsorption of SiH3(NMe2) on monoclinic HfO₂(001)", "what_changes": "how the surface is ended", "about": "These values are gathered from the members' own records, and the series may have further members that aren't given here. A pair of members is compared in the methods that have both. The methods disagree on it if two put it in opposite orders, each by more than any stated margin, and it's otherwise too close to tell if one is within that margin. Signs are counted likewise. A percentage is null where the mean size is within the margin. Agreement between methods doesn't show that they're right.", "quantities": [{"quantity": "adsorption energy, in eV", "methods_and_checks": ["Plane-wave PAW DFT, with one adsorbate in a periodic slab's cell. A learned potential proposed the poses, r²SCAN+rVV10 relaxed the best, and the other functionals took its lowest structure, which they relaxed again on metals and left as it was elsewhere, so another form may be lower in them. Each value is for the lowest structure found in which the adsorbate stays whole, counted from the clean slab and the free adsorbate, and is negative for binding. A member that reacted in every start, or in effect in its lowest structure, is missing. Reactions weren't searched for and no barrier was calculated, so a member with no remark on a lower product may be only metastable too. Members can also differ in their cell, as each one's coverage shows, and unlike surfaces in their slab's thickness and in how fully they're ended."], "members": [{"member": "bare monoclinic HfO₂(001)", "note": "0.9 per nm²; Si bonded to the surface's O at 1.67 Å, with 1 Hf–O bond of the slab opened; counted from a metastable form of the clean slab; the search also met a lower product of a reaction, at -3.00 eV in r²SCAN+rVV10; its class is unchecked against measurements", "r²SCAN+rVV10": -2.12, "rev-vdW-DF2": -1.67, "RPBE-D3": -1.48, "HSE06-D3": -2.31, "ωB97M-V": -2.04}, {"member": "fluorinated monoclinic HfO₂(001), with 7.6 bridging F per nm²", "note": "0.9 per nm²; N bonded to the surface's Hf at 2.41 Å; counted from a metastable form of the clean slab; the search also met a lower product of a reaction, at -1.36 eV in r²SCAN+rVV10; its class is unchecked against measurements", "r²SCAN+rVV10": -1.33, "rev-vdW-DF2": -1.11, "RPBE-D3": -1.04, "HSE06-D3": -1.35, "ωB97M-V": -1.43}, {"member": "aminated monoclinic HfO₂(001), with 3.8 bridging NH₂ and 3.8 bridging OH per nm²", "note": "0.9 per nm²; H bonded to the surface's Hf at 2.27 Å; counted from a metastable form of the clean slab; its class is unchecked against measurements", "r²SCAN+rVV10": -0.59, "rev-vdW-DF2": -0.48, "RPBE-D3": -0.54, "HSE06-D3": -0.7, "ωB97M-V": -0.63}, {"member": "hydroxylated monoclinic HfO₂(001), with 7.6 bridging OH per nm²", "note": "0.9 per nm²; N bonded to the surface's Hf at 2.32 Å, with 1 Si–N bond much stretched; its class is unchecked against measurements; its own record has a doubt", "r²SCAN+rVV10": -1.01, "rev-vdW-DF2": -0.67, "RPBE-D3": -0.55, "HSE06-D3": -1.09, "ωB97M-V": -1.06}], "agreement": {"margin": 0.05, "all methods": {"on_each_member's_sign": {"agree": 4, "disagree": 0}, "on_each_pair's_order": {"agree": 5, "disagree": 0, "too_close_to_tell": 1}}, "rev-vdW-DF2 against r²SCAN+rVV10": {"on_each_member's_sign": {"agree": 4, "disagree": 0}, "on_each_pair's_order": {"agree": 6, "disagree": 0}, "mean_difference": 0.28, "mean_absolute_difference_as_percent_of_the_mean_size": 22.2, "mean_absolute_difference_in_changes_between_members_as_percent_of_their_mean_size": 23.2}, "RPBE-D3 against r²SCAN+rVV10": {"on_each_member's_sign": {"agree": 4, "disagree": 0}, "on_each_pair's_order": {"agree": 5, "disagree": 0, "too_close_to_tell": 1}, "mean_difference": 0.36, "mean_absolute_difference_as_percent_of_the_mean_size": 28.5, "mean_absolute_difference_in_changes_between_members_as_percent_of_their_mean_size": 39.5}, "HSE06-D3 against r²SCAN+rVV10": {"on_each_member's_sign": {"agree": 4, "disagree": 0}, "on_each_pair's_order": {"agree": 6, "disagree": 0}, "mean_difference": -0.1, "mean_absolute_difference_as_percent_of_the_mean_size": 7.9, "mean_absolute_difference_in_changes_between_members_as_percent_of_their_mean_size": 11.0}, "ωB97M-V against r²SCAN+rVV10": {"on_each_member's_sign": {"agree": 4, "disagree": 0}, "on_each_pair's_order": {"agree": 6, "disagree": 0}, "mean_difference": -0.0275, "mean_absolute_difference_as_percent_of_the_mean_size": 5.3, "mean_absolute_difference_in_changes_between_members_as_percent_of_their_mean_size": 11.2}}}]}